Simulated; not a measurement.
{"series": "The 180° wall on (010), with the tetragonal pattern kept and the polar layers in register, moving so that each oxygen stays within its own tetrahedron of cations, in Hf₀.₅Zr₀.₅O₂ (ordered, in planes that alternate along c), a bulk crystal strained across its polar axis, by −2% in both directions, with c relaxed, as in a film, with a defect at (0, 0, 0) of the non-polar parent's cell, in a supercell of 264 sites", "what_changes": "the defect", "about": "These values are gathered from the members' own records, and the series may have further members that aren't given here. A pair of members is compared in the methods that have both. The methods disagree on it if two put it in opposite orders, each by more than any stated margin, and it's otherwise too close to tell if one is within that margin. Signs are counted likewise. A percentage is null where the mean size is within the margin. Agreement between methods doesn't show that they're right.", "quantities": [{"quantity": "the defect's binding energy to the wall, in eV", "methods_and_checks": ["Plane-wave PAW DFT at 0 K in the DFT code. The structures are r²SCAN+rVV10's, and the other methods are single points on those, scaled to their own lattices. No measured binding energy was found. In cells of 1.5 to 2.25 times the area, those of 54 cases in wurtzites changed on average by 7% of their mean size (one more took another form), three in PbTiO₃ by 27% and nine in HfO₂ by 23%."], "members": [{"member": "Al in place of Hf, with a charge of −1", "note": "From 1 of its places the wall left the range, or distant rows reversed.", "r²SCAN+rVV10": 0.329, "r²SCAN": 0.368, "PBEsol": 0.3, "HSE06": 0.346}, {"member": "La in place of Hf, with a charge of −1", "note": "At 1 of its places the flat wall was no minimum, and all or part of it moved with no barrier.", "r²SCAN+rVV10": 0.405, "r²SCAN": 0.399, "PBEsol": 0.414, "HSE06": 0.41}, {"member": "Si in place of Hf, neutral", "note": "From 2 of its places all or part of the flat wall leant or moved, as it relaxed or in the search for lower forms.", "r²SCAN+rVV10": 0.797, "r²SCAN": 0.84, "PBEsol": 0.668, "HSE06": 0.783}, {"member": "Y in place of Hf, with a charge of −1", "note": "At 1 of its places the flat wall was no minimum, and all or part of it moved with no barrier.", "r²SCAN+rVV10": 0.341, "r²SCAN": 0.323, "PBEsol": 0.323, "HSE06": 0.324}, {"member": "Zr in place of Hf, neutral", "r²SCAN+rVV10": 0.076, "r²SCAN": 0.073, "PBEsol": 0.066, "HSE06": 0.057}], "agreement": {"margin": 0.02, "all methods": {"on_each_member's_sign": {"agree": 5, "disagree": 0}, "on_each_pair's_order": {"agree": 9, "disagree": 1}}, "r²SCAN against r²SCAN+rVV10": {"on_each_member's_sign": {"agree": 5, "disagree": 0}, "on_each_pair's_order": {"agree": 9, "disagree": 0, "too_close_to_tell": 1}, "mean_difference": 0.011, "mean_absolute_difference_as_percent_of_the_mean_size": 5.6, "mean_absolute_difference_in_changes_between_members_as_percent_of_their_mean_size": 11.0}, "PBEsol against r²SCAN+rVV10": {"on_each_member's_sign": {"agree": 5, "disagree": 0}, "on_each_pair's_order": {"agree": 9, "disagree": 0, "too_close_to_tell": 1}, "mean_difference": -0.0354, "mean_absolute_difference_as_percent_of_the_mean_size": 10.0, "mean_absolute_difference_in_changes_between_members_as_percent_of_their_mean_size": 19.4}, "HSE06 against r²SCAN+rVV10": {"on_each_member's_sign": {"agree": 5, "disagree": 0}, "on_each_pair's_order": {"agree": 9, "disagree": 0, "too_close_to_tell": 1}, "mean_difference": -0.0056, "mean_absolute_difference_as_percent_of_the_mean_size": 3.7, "mean_absolute_difference_in_changes_between_members_as_percent_of_their_mean_size": 6.2}}}, {"quantity": "the barrier of the step through the defect, as the mean of its two directions, less the clean wall's, in eV"}, {"quantity": "the highest climb to pass the defect, in the harder direction, less the clean wall's barrier, in eV"}]}